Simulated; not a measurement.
{"series": "On oxides, a metal atom takes 2 Cl and then 2 PMe₃", "what_changes": "the surface", "about": "These values are gathered from the members' own records, and the series may have further members that aren't given here. A pair of members is compared in the methods that have both. The methods disagree on it if two put it in opposite orders, each by more than any stated margin, and it's otherwise too close to tell if one is within that margin. Signs are counted likewise. A percentage is null where the mean size is within the margin. Agreement between methods doesn't show that they're right.", "quantities": [{"quantity": "the energy to take up the last ligand, in eV", "methods_and_checks": ["A model of a step in thermal atomic layer etching. Materials and reagents are varied systematically, so this pair needn't be a known or workable etch. Each value is the energy of its equation's right side less the left, so a large positive one is a very unfavourable step. What isn't in square brackets is a gas. Each gas is the one written molecule, though some would condense or form dimers, as those of Al and Ga do strongly. Plane-wave PAW DFT, with no zero-point terms. Learned potentials proposed the structures, r²SCAN+rVV10 converged them, and any other method is a single point on those. RPBE has no dispersion term, so can put a state that dispersion binds, as it does a large adsorbed molecule, far too high. This sort of step hasn't been checked against measurements on surfaces. With two or more ligands on the atom, one search alone can miss a far lower form. "], "members": [{"member": "bare CoO(100)", "note": "[Co with 2 Cl and 1 PMe₃, 2 H] + PMe₃ → [Co with 2 Cl and 2 PMe₃, 2 H]. With 2 Cl and 2 PMe₃, a form with a ligand on a neighbouring atom may lie lower. With 2 Cl and 2 PMe₃, the Co atom has moved 3.2 Å from its site, and is already partly removed. PMe₃ is trimethylphosphine. HSE06-D3(BJ) and rev-vdW-DF2 are less sure here. Its own record lists a doubt.", "r²SCAN+rVV10": -0.75, "HSE06-D3(BJ)": -0.71, "rev-vdW-DF2": -0.78, "RPBE": 0.11}, {"member": "bare CuO(111)", "note": "[Cu with 2 Cl and 1 PMe₃, 2 H] + PMe₃ → [Cu with 2 Cl and 2 PMe₃, 2 H]. With 2 Cl and 1 PMe₃, the Cu atom has moved 6.0 Å from its site, and is already partly removed. On the surface the Cu ion changes its valence. In r²SCAN+rVV10 another spin of the surface lies within 0.3 eV, which the other methods didn't calculate and may prefer. On the surface CuP₂C₆H₁₈Cl₂ is held as an anion, with a Bader charge of -0.4. With 2 Cl and 2 PMe₃, the Cu atom has moved 6.2 Å from its site, and is already partly removed. PMe₃ is trimethylphosphine. By a learned potential, the surface with 2 Cl and 2 PMe₃ on its Cu atom and 2 H on its O atoms is metastable by about 1.5 eV. RPBE and rev-vdW-DF2 are less sure here. Its own record lists a doubt.", "r²SCAN+rVV10": -1.09, "rev-vdW-DF2": -1.03, "RPBE": -0.38}, {"member": "bare MgO(100)", "note": "[Mg with 2 Cl and 1 PMe₃, 2 H] + PMe₃ → [Mg with 2 Cl and 2 PMe₃, 2 H]. With 2 Cl and 2 PMe₃, the Mg atom has moved 2.9 Å from its site, and is already partly removed. PMe₃ is trimethylphosphine. By a learned potential, the surface with 2 Cl and 2 PMe₃ on its Mg atom and 2 H on its O atoms is metastable by about 0.7 eV.", "r²SCAN+rVV10": -0.58, "HSE06-D3(BJ)": -0.67, "rev-vdW-DF2": -0.47, "RPBE": 0.32, "ωB97M-V": -0.66}, {"member": "bare NiO(100)", "note": "[Ni with 2 Cl and 1 PMe₃, 2 H] + PMe₃ → [Ni with 2 Cl and 2 PMe₃, 2 H]. With 2 Cl and 2 PMe₃, a form with a ligand on a neighbouring atom may lie lower. With 2 Cl and 2 PMe₃, the Ni atom has moved 3.2 Å from its site, and is already partly removed. PMe₃ is trimethylphosphine. HSE06-D3(BJ) is less sure here.", "r²SCAN+rVV10": -0.83, "HSE06-D3(BJ)": -0.71, "rev-vdW-DF2": -0.85, "RPBE": 0.02}, {"member": "bare wurtzite ZnO(10-10)", "note": "[Zn with 2 Cl and 1 PMe₃, 2 H] + PMe₃ → [Zn with 2 Cl and 2 PMe₃, 2 H]. With 2 Cl and 1 PMe₃, the Zn atom has moved 6.5 Å from its site, and is already partly removed. With 2 Cl and 2 PMe₃, the Zn atom has moved 7.1 Å from its site, and is already partly removed. With 2 Cl and 2 PMe₃, a ligand is mainly bonded to a neighbouring Zn atom. PMe₃ is trimethylphosphine. By a learned potential, the surface with 2 Cl and 1 PMe₃ on its Zn atom and 2 H on its O atoms is metastable by about 0.4 eV.", "r²SCAN+rVV10": -1.28, "HSE06-D3(BJ)": -1.37, "rev-vdW-DF2": -1.11, "RPBE": -0.12, "ωB97M-V": -1.27}]}, {"quantity": "the energy for the atom to leave with its ligands, in eV", "methods_and_checks": ["A model of a step in thermal atomic layer etching. Materials and reagents are varied systematically, so this pair needn't be a known or workable etch. Each value is the energy of its equation's right side less the left, so a large positive one is a very unfavourable step. What isn't in square brackets is a gas. Each gas is the one written molecule, though some would condense or form dimers, as those of Al and Ga do strongly. Plane-wave PAW DFT, with no zero-point terms. Learned potentials proposed the structures, r²SCAN+rVV10 converged them, and any other method is a single point on those. RPBE has no dispersion term, so can put a state that dispersion binds, as it does a large adsorbed molecule, far too high. This sort of step hasn't been checked against measurements on surfaces. With two or more ligands on the atom, one search alone can miss a far lower form. "], "members": [{"member": "bare CoO(100)", "note": "[Co with 2 Cl and 2 PMe₃, 2 H] → [vacancy, 2 H] + CoCl₂(PMe₃)₂. With 2 Cl and 2 PMe₃, a form with a ligand on a neighbouring atom may lie lower. With 2 Cl and 2 PMe₃, the Co atom has moved 3.2 Å from its site, and is already partly removed. In r²SCAN+rVV10 another spin of CoCl₂(PMe₃)₂ lies within 0.3 eV, which the other methods didn't calculate and may prefer. HSE06-D3(BJ) and rev-vdW-DF2 are less sure here. Its own record lists a doubt.", "r²SCAN+rVV10": 2.51, "HSE06-D3(BJ)": 2.48, "rev-vdW-DF2": 2.35, "RPBE": -0.12}, {"member": "bare CuO(111)", "note": "[Cu with 2 Cl and 2 PMe₃, 2 H] → [vacancy, 2 H] + CuCl₂(PMe₃)₂. In r²SCAN+rVV10 another spin of the surface lies within 0.3 eV, which the other methods didn't calculate and may prefer. On the surface CuP₂C₆H₁₈Cl₂ is held as an anion, with a Bader charge of -0.4. With 2 Cl and 2 PMe₃, the Cu atom has moved 6.2 Å from its site, and is already partly removed. On the surface the Cu ion changes its valence. By a learned potential, the surface with 2 Cl and 2 PMe₃ on its Cu atom and 2 H on its O atoms is metastable by about 1.5 eV. RPBE and rev-vdW-DF2 are less sure here. Its own record lists a doubt.", "r²SCAN+rVV10": 2.73, "HSE06-D3(BJ)": 2.2, "rev-vdW-DF2": 2.55}, {"member": "bare MgO(100)", "note": "[Mg with 2 Cl and 2 PMe₃, 2 H] → [vacancy, 2 H] + MgCl₂(PMe₃)₂. With 2 Cl and 2 PMe₃, the Mg atom has moved 2.9 Å from its site, and is already partly removed. By a learned potential, the surface with 2 Cl and 2 PMe₃ on its Mg atom and 2 H on its O atoms is metastable by about 0.7 eV.", "r²SCAN+rVV10": 2.73, "HSE06-D3(BJ)": 3.36, "rev-vdW-DF2": 2.29, "RPBE": 0.24, "ωB97M-V": 2.89}, {"member": "bare NiO(100)", "note": "[Ni with 2 Cl and 2 PMe₃, 2 H] → [vacancy, 2 H] + NiCl₂(PMe₃)₂. With 2 Cl and 2 PMe₃, a form with a ligand on a neighbouring atom may lie lower. With 2 Cl and 2 PMe₃, the Ni atom has moved 3.2 Å from its site, and is already partly removed. In r²SCAN+rVV10 another spin of NiCl₂(PMe₃)₂ lies within 0.3 eV, which the other methods didn't calculate and may prefer. The Ni ion's spin changes, on which methods differ much. HSE06-D3(BJ) is less sure here.", "r²SCAN+rVV10": 2.34, "HSE06-D3(BJ)": 2.54, "rev-vdW-DF2": 1.54, "RPBE": -0.56}, {"member": "bare wurtzite ZnO(10-10)", "note": "[Zn with 2 Cl and 2 PMe₃, 2 H] → [vacancy, 2 H] + ZnCl₂(PMe₃)₂. With 2 Cl and 2 PMe₃, the Zn atom has moved 7.1 Å from its site, and is already partly removed. With 2 Cl and 2 PMe₃, a ligand is mainly bonded to a neighbouring Zn atom. By a learned potential, the surface with 2 Cl and 2 PMe₃ on its Zn atom and 2 H on its O atoms is metastable by about 0.3 eV.", "r²SCAN+rVV10": 3.59, "HSE06-D3(BJ)": 3.79, "rev-vdW-DF2": 3.09, "RPBE": 1.04, "ωB97M-V": 3.68}]}, {"quantity": "the energy of the whole removal from this site, in eV", "methods_and_checks": ["A model of a step in thermal atomic layer etching. Materials and reagents are varied systematically, so this pair needn't be a known or workable etch. Each value is the energy of its equation's right side less the left, so a large positive one is a very unfavourable step. What isn't in square brackets is a gas. Each gas is the one written molecule, though some would condense or form dimers, as those of Al and Ga do strongly. Plane-wave PAW DFT, with no zero-point terms. Learned potentials proposed the structures, r²SCAN+rVV10 converged them, and any other method is a single point on those. RPBE has no dispersion term, so can put a state that dispersion binds, as it does a large adsorbed molecule, far too high. This sort of step hasn't been checked against measurements on surfaces. With two or more ligands on the atom, one search alone can miss a far lower form. "], "members": [{"member": "bare CoO(100)", "note": "[surface] + 2 HCl + 2 PMe₃ → [vacancy, 2 H] + CoCl₂(PMe₃)₂. In r²SCAN+rVV10 another spin of CoCl₂(PMe₃)₂ lies within 0.3 eV, which the other methods didn't calculate and may prefer. HSE06-D3(BJ) and rev-vdW-DF2 are less sure here. Its own record lists a doubt.", "r²SCAN+rVV10": -2.94, "HSE06-D3(BJ)": -2.54, "rev-vdW-DF2": -3.4, "RPBE": -2.79}, {"member": "bare CuO(111)", "note": "[surface] + 2 HCl + 2 PMe₃ → [vacancy, 2 H] + CuCl₂(PMe₃)₂. RPBE and rev-vdW-DF2 are less sure here. Its own record lists a doubt.", "r²SCAN+rVV10": -3.42, "HSE06-D3(BJ)": -3.53, "rev-vdW-DF2": -2.83, "RPBE": -2.44}, {"member": "bare MgO(100)", "note": "[surface] + 2 HCl + 2 PMe₃ → [vacancy, 2 H] + MgCl₂(PMe₃)₂.", "r²SCAN+rVV10": -1.11, "rev-vdW-DF2": -0.89, "RPBE": -0.68, "ωB97M-V": -0.94}, {"member": "bare NiO(100)", "note": "[surface] + 2 HCl + 2 PMe₃ → [vacancy, 2 H] + NiCl₂(PMe₃)₂. In r²SCAN+rVV10 another spin of NiCl₂(PMe₃)₂ lies within 0.3 eV, which the other methods didn't calculate and may prefer. The Ni ion's spin changes, on which methods differ much. HSE06-D3(BJ) is less sure here.", "r²SCAN+rVV10": -2.69, "HSE06-D3(BJ)": -2.3, "rev-vdW-DF2": -3.29, "RPBE": -2.5, "ωB97M-V": -2.07}, {"member": "bare wurtzite ZnO(10-10)", "note": "[surface] + 2 HCl + 2 PMe₃ → [vacancy, 2 H] + ZnCl₂(PMe₃)₂.", "r²SCAN+rVV10": -3.38, "HSE06-D3(BJ)": -3.36, "rev-vdW-DF2": -3.13, "RPBE": -2.85, "ωB97M-V": -3.24}]}, {"quantity": "the energy of the whole removal from the bulk crystal, in eV", "methods_and_checks": ["A model of a step in thermal atomic layer etching. Materials and reagents are varied systematically, so this pair needn't be a known or workable etch. Each value is the energy of its equation's right side less the left, so a large positive one is a very unfavourable step. What isn't in square brackets is a gas. Each gas is the one written molecule, though some would condense or form dimers, as those of Al and Ga do strongly. Plane-wave PAW DFT, with no zero-point terms. Learned potentials proposed the structures, r²SCAN+rVV10 converged them, and any other method is a single point on those. RPBE has no dispersion term, so can put a state that dispersion binds, as it does a large adsorbed molecule, far too high. This sort of step hasn't been checked against measurements on surfaces. With two or more ligands on the atom, one search alone can miss a far lower form. "], "members": [{"member": "bare CoO(100)", "note": "[Co's share of the crystal] + 2 HCl + 2 PMe₃ → CoCl₂(PMe₃)₂ + H₂O. In r²SCAN+rVV10 another spin of CoCl₂(PMe₃)₂ lies within 0.3 eV, which the other methods didn't calculate and may prefer. It doesn't depend on the face. Its own record lists a doubt.", "r²SCAN+rVV10": -2.28, "HSE06-D3(BJ)": -2.24, "rev-vdW-DF2": -2.4, "RPBE": -2.6}, {"member": "bare CuO(111)", "note": "[Cu's share of the crystal] + 2 HCl + 2 PMe₃ → CuCl₂(PMe₃)₂ + H₂O. It doesn't depend on the face. Its own record lists a doubt.", "r²SCAN+rVV10": -2.43, "HSE06-D3(BJ)": -2.44, "rev-vdW-DF2": -2.38, "RPBE": -2.38}, {"member": "bare MgO(100)", "note": "[Mg's share of the crystal] + 2 HCl + 2 PMe₃ → MgCl₂(PMe₃)₂ + H₂O. It doesn't depend on the face.", "r²SCAN+rVV10": -0.66, "HSE06-D3(BJ)": -0.61, "rev-vdW-DF2": -0.63, "RPBE": -0.9, "ωB97M-V": -0.55}, {"member": "bare NiO(100)", "note": "[Ni's share of the crystal] + 2 HCl + 2 PMe₃ → NiCl₂(PMe₃)₂ + H₂O. In r²SCAN+rVV10 another spin of NiCl₂(PMe₃)₂ lies within 0.3 eV, which the other methods didn't calculate and may prefer. The Ni ion's spin changes, on which methods differ much. It doesn't depend on the face.", "r²SCAN+rVV10": -2.27, "HSE06-D3(BJ)": -2.09, "rev-vdW-DF2": -2.96, "RPBE": -2.8, "ωB97M-V": -1.82}, {"member": "bare wurtzite ZnO(10-10)", "note": "[Zn's share of the crystal] + 2 HCl + 2 PMe₃ → ZnCl₂(PMe₃)₂ + H₂O. It doesn't depend on the face.", "r²SCAN+rVV10": -2.13, "HSE06-D3(BJ)": -2.2, "rev-vdW-DF2": -2.03, "RPBE": -2.09, "ωB97M-V": -1.98}], "agreement": {"margin": 0.03, "all methods but RPBE": {"on_each_member's_sign": {"agree": 5, "disagree": 0}, "on_each_pair's_order": {"agree": 6, "disagree": 3, "too_close_to_tell": 1}}, "all methods": {"on_each_member's_sign": {"agree": 5, "disagree": 0}, "on_each_pair's_order": {"agree": 6, "disagree": 4}}, "HSE06-D3(BJ) against r²SCAN+rVV10": {"on_each_member's_sign": {"agree": 5, "disagree": 0}, "on_each_pair's_order": {"agree": 8, "disagree": 1, "too_close_to_tell": 1}, "mean_difference": 0.038, "mean_absolute_difference_as_percent_of_the_mean_size": 3.6, "mean_absolute_difference_in_changes_between_members_as_percent_of_their_mean_size": 15.2}, "rev-vdW-DF2 against r²SCAN+rVV10": {"on_each_member's_sign": {"agree": 5, "disagree": 0}, "on_each_pair's_order": {"agree": 7, "disagree": 1, "too_close_to_tell": 2}, "mean_difference": -0.126, "mean_absolute_difference_as_percent_of_the_mean_size": 10.1, "mean_absolute_difference_in_changes_between_members_as_percent_of_their_mean_size": 47.4}, "ωB97M-V against r²SCAN+rVV10": {"on_each_member's_sign": {"agree": 3, "disagree": 0}, "on_each_pair's_order": {"agree": 2, "disagree": 1}, "mean_difference": 0.237, "mean_absolute_difference_as_percent_of_the_mean_size": 14.0, "mean_absolute_difference_in_changes_between_members_as_percent_of_their_mean_size": 21.1}, "RPBE against r²SCAN+rVV10": {"on_each_member's_sign": {"agree": 5, "disagree": 0}, "on_each_pair's_order": {"agree": 7, "disagree": 2, "too_close_to_tell": 1}, "mean_difference": -0.2, "mean_absolute_difference_as_percent_of_the_mean_size": 12.1, "mean_absolute_difference_in_changes_between_members_as_percent_of_their_mean_size": 41.2}}}]}